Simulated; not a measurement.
{"material": "Fd-3m MgAl₂O₄(110) on Pna2₁ BiInO₃(100)", "family": "junctions of semiconductors and insulators", "design": {"substrate": "BiInO3", "film": "MgAl2O4", "fit": 1}, "method": "One abrupt interface between two stoichiometric slabs in vacuum, at 0 K, with the film strained to the substrate. Indices are on the axes of each space group's standard setting. Each crystal was relaxed beforehand in r²SCAN+rVV10 in VASP. The learned potential PET-MAD ranked its faces and endings, and with D3 chose the arrangement, and but for magnetic metals and some other magnets set the film's thinning and inner displacements and each slab's far face, which DFT holds as they are. r²SCAN+rVV10 in our DFT code (PAW, 480 eV, dipole correction) relaxed up to 6 Å on each side of the interface, and the same atoms of each slab alone, for up to three pairs of endings. The values are those of the pair with the highest work of separation less the cost of its two cuts, which is the potential's less what the bare slabs gain in DFT. Band edges are those of the unstrained bulk crystals in HSE06, plus any spin–orbit shift, lined up by the atoms' potentials in each slab's middle, and followed to the interface along any field there. The spin–orbit shifts of BiInO₃ are HSE06's own, on that build. They're how far the whole zone's edges move, against the mean potential, when the coupling is turned on.", "check_against_measurements": {"summary": "The valence offsets were compared with published measurements on 103 pairs, whatever face was measured, and the conduction offsets on 40, many of them derived from measured gaps. They were 0.91 and 0.93 eV off (root mean square). Half of the valence offsets were within 0.38 eV, but 19 missed by over 1 eV, and the worst by 3.9 eV. Sorted afterwards, those with a face that is said to be made neutral by a partly filled plane, or with a warning of a field, did no better than predicting no change, and those with a gap of over 6 eV were about 1.2 eV off. The work and the dipole are unchecked. About a fifth of the library was added after this comparison: most of its magnets, ordered alloys and semimetals, every crystal of over 24 atoms, and those with Pr, Nd or a noble gas.", "properties": {"valence offset": {"bar": "missed, with a mean error in a change of 0.92 eV, against a bar of 0.35 and 1.76 for predicting no change", "least_change_taken_as_resolved": "0.95 eV"}, "conduction offset": {"bar": "missed, with a mean error in a change of 0.70 eV, against a bar of 0.35 and 1.42 for predicting no change", "least_change_taken_as_resolved": "0.95 eV"}}}, "known_limit": "Our DFT code often warns that a k-mesh, which is shifted off Γ, lacks the crystal's symmetry. For 107 bulk crystals with that warning, the HSE06 gaps were within 0.1 eV of VASP's. Its effect on the slabs is untested.", "warnings": ["Nothing tests how far the two crystals would react in time, or whether this interface could be grown. Other faces, endings or oxygen contents can give very different values."], "caution": "Some of these results are doubtful; see the notes after them.", "substrate": {"formula": "BiInO3", "space_group": "Pna2_1", "lattice_lengths_A": [5.972, 5.618, 8.322], "face": "(100)", "cells_in_the_ending": 1, "outer_planes_before_relaxing": "O₂, BiO at 0.9 Å, In₂O at 1.3 Å, Bi at 1.6 Å", "on_the_relaxed_bare_face": "each element's outermost atom lies at a depth of 0.0 Å for O, 0.5 Å for Bi and 1.1 Å for In", "hse06_gap_eV": 3.68, "r2scan_rvv10_gap_without_spin_orbit_coupling_eV": 3.42, "spin_orbit_coupling_included": true, "bare_ionisation_energy_eV": 6.91, "bare_electron_affinity_eV": 3.23}, "film": {"formula": "MgAl2O4", "space_group": "Fd-3m", "lattice_lengths_A": [8.062, 8.062, 8.062], "face": "(110)", "cells_in_the_ending": 1, "outer_planes_before_relaxing": "AlO, O at 0.3 Å, Mg₂Al₂O₄ at 1.6 Å, Al₂O₂ at 2.9 Å (the cut goes through a plane of Al₂O₂, and leaves it partly filled, with AlO)", "on_the_relaxed_bare_face": "each element's outermost atom lies at a depth of 0.0 Å for O, 0.3 Å for Al and 1.2 Å for Mg", "note": "The lattice lengths are the unstrained crystal's, and the bare levels the strained film's.", "hse06_gap_eV": 7.27, "r2scan_rvv10_gap_without_spin_orbit_coupling_eV": 6.22, "spin_orbit_coupling_included": false, "bare_ionisation_energy_eV": 7.92, "bare_electron_affinity_eV": 0.65}, "fit": "1 cell of MgAl₂O₄(110) on 1 of BiInO₃(100), with [1-10] along [010], in 46.8 Å² and 168 atoms; the film is strained by +3.2% and −1.4% in the plane and −1.0% along its normal", "values": {"valence_offset_eV": -0.92, "conduction_offset_eV": 2.67, "work_of_separation_J_per_m2": 2.66, "shortest_distance_across_A": 1.81, "interface_dipole_eV": 0.09, "alignment": "straddling (type I), with the lower conduction edge in BiInO₃ and the higher valence edge in BiInO₃"}, "standard_errors": {}, "definitions": {"valence_offset_eV": "The film's valence edge less the substrate's.", "conduction_offset_eV": "The film's conduction edge less the substrate's.", "work_of_separation_J_per_m2": "The energy to part the interface into two relaxed slabs, with the film still strained.", "shortest_distance_across_A": "The shortest distance between an atom of the substrate and one of the film.", "interface_dipole_eV": "How far joining raises the film's levels against the substrate's, from where a common vacuum level puts them."}, "search": ["the learned potential PET-MAD, with D3's dispersion, relaxed 32 placings, and has a work of separation of 2.68 J/m² for this one", "BiInO₃ ends, before relaxing and in one cell of its face, in O₂, BiO at 0.9 Å, In₂O at 1.3 Å, Bi at 1.6 Å", "MgAl₂O₄ ends, before relaxing and in one cell of its face, in AlO, O at 0.3 Å, Mg₂Al₂O₄ at 1.6 Å, Al₂O₂ at 2.9 Å (the cut goes through a plane of Al₂O₂, and leaves it partly filled, with AlO)"], "other_endings": [], "bonding": "shortest distance across 1.81 Å (Al–O, the film's atom first); contacts within 1.17 times their covalent radii and 0.7 Å of both atoms' shortest: Al–O 6.4 per nm² at 1.81–1.94 Å, Mg–O 2.1 per nm² at 2.03 Å, O–In 4.3 per nm² at 2.08–2.11 Å, O–Bi 4.3 per nm² at 2.33–2.40 Å", "structure": {"cell_A": [[5.618, 0.0, 0.0], [0.0, 8.322, 0.0], [0.0, 0.0, 53.76]], "symbols": "O O Bi O In In O Bi O O O O Bi O In In O Bi O O O O Bi O In In O Bi O O O O Bi O In In O Bi O O O O Bi O In In O Bi O O O O Bi O In In O Bi O O O O Bi O In In O Bi O O O Al O Mg Mg Al Al O O O O O O Al Al O O Mg Mg Al Al O O O O O O Al Al O O Mg Mg Al Al O O O O O O Al Al O O Mg Mg Al Al O O O O O O Al Al O O Mg Mg Al Al O O O O O O Al Al O O Mg Mg Al Al O O O O O O Al Al O O Mg Mg Al Al O O O O O Al O", "substrate_atoms": 70, "positions_from_the_learned_potential_A": [[3.83, 5.84, 6.72], [3.94, 1.86, 6.79], [3.04, 0.0, 7.25], [0.73, 3.95, 7.42], [5.56, 5.93, 7.84], [0.02, 2.03, 7.91], [4.98, 8.03, 8.1], [2.85, 4.31, 7.91], [1.87, 6.19, 8.68], [1.8, 1.15, 8.81], [4.52, 5.35, 9.6], [4.77, 1.95, 9.87], [5.58, 8.25, 10.42], [2.13, 3.85, 10.4], [2.78, 5.98, 10.72], [2.78, 1.85, 10.68], [3.44, 8.02, 11.0], [5.61, 4.11, 11.13], [0.9, 6.11, 11.72], [1.09, 1.2, 11.96], [3.9, 5.37, 12.49], [3.71, 1.94, 12.73], [2.82, 8.31, 13.36], [0.64, 3.87, 13.44], [5.62, 6.02, 13.71], [0.0, 1.86, 13.72], [4.98, 8.03, 13.99], [2.8, 4.15, 14.07], [1.91, 6.1, 14.7], [1.72, 1.2, 14.94], [4.52, 5.37, 15.47], [4.72, 1.94, 15.72], [5.61, 8.31, 16.35], [2.17, 3.87, 16.42], [2.81, 6.02, 16.7], [2.81, 1.86, 16.7], [3.45, 8.03, 16.98], [0.01, 4.15, 17.05], [0.9, 6.1, 17.68], [1.09, 1.2, 17.93], [3.9, 5.37, 18.46], [3.71, 1.94, 18.71], [2.82, 8.31, 19.34], [0.64, 3.87, 19.41], [5.62, 6.02, 19.69], [0.0, 1.86, 19.69], [4.98, 8.03, 19.96], [2.8, 4.15, 20.04], [1.91, 6.1, 20.67], [1.72, 1.2, 20.92], [4.52, 5.37, 21.44], [4.72, 1.96, 21.69], [5.56, 8.31, 22.31], [2.12, 3.88, 22.31], [2.77, 5.99, 22.71], [2.79, 1.91, 22.62], [3.41, 8.03, 22.96], [5.54, 4.17, 22.99], [0.86, 6.11, 23.64], [1.14, 1.22, 23.92], [3.88, 5.22, 24.35], [3.73, 1.95, 24.58], [2.73, 0.19, 25.25], [0.59, 3.96, 25.63], [5.43, 5.95, 25.51], [5.59, 1.94, 25.61], [5.12, 8.03, 25.79], [2.51, 3.89, 26.78], [2.31, 6.01, 27.45], [1.8, 1.54, 26.81], [0.42, 1.26, 47.04], [5.34, 8.02, 46.73], [5.2, 6.2, 46.87], [5.3, 2.76, 45.88], [2.15, 0.82, 45.8], [3.93, 5.74, 45.59], [0.86, 5.85, 45.46], [0.93, 7.71, 45.43], [1.03, 4.09, 45.58], [3.86, 8.07, 45.75], [3.75, 3.97, 45.66], [5.11, 6.12, 44.26], [2.44, 5.83, 44.54], [2.39, 3.8, 44.4], [5.14, 8.07, 44.16], [5.17, 1.65, 44.15], [2.34, 1.91, 44.19], [2.34, 6.98, 42.91], [5.15, 4.84, 42.8], [0.94, 1.82, 42.86], [3.75, 1.82, 42.88], [3.6, 3.72, 42.87], [3.86, 8.19, 42.84], [1.1, 3.74, 42.86], [0.81, 8.18, 42.81], [2.34, 1.94, 41.59], [5.15, 1.66, 41.59], [5.15, 8.04, 41.46], [2.34, 3.88, 41.46], [2.34, 5.82, 41.32], [5.15, 6.1, 41.32], [5.15, 2.84, 40.05], [2.34, 0.76, 40.05], [3.74, 5.96, 40.05], [0.93, 5.96, 40.05], [0.8, 7.9, 40.05], [1.07, 4.02, 40.05], [3.88, 7.9, 40.05], [3.61, 4.02, 40.05], [5.15, 6.1, 38.77], [2.34, 5.82, 38.77], [2.34, 3.88, 38.63], [5.15, 8.04, 38.63], [5.15, 1.66, 38.5], [2.34, 1.94, 38.5], [2.34, 7.0, 37.22], [5.15, 4.92, 37.22], [0.93, 1.8, 37.22], [3.74, 1.8, 37.22], [3.61, 3.74, 37.22], [3.88, 8.18, 37.22], [1.07, 3.74, 37.22], [0.8, 8.18, 37.22], [2.34, 1.94, 35.95], [5.15, 1.66, 35.95], [5.15, 8.04, 35.81], [2.34, 3.88, 35.81], [2.34, 5.82, 35.68], [5.15, 6.1, 35.68], [5.15, 2.84, 34.4], [2.34, 0.76, 34.4], [3.74, 5.96, 34.4], [0.93, 5.96, 34.4], [0.8, 7.9, 34.4], [1.07, 4.02, 34.4], [3.88, 7.9, 34.4], [3.61, 4.02, 34.4], [5.15, 6.1, 33.12], [2.34, 5.82, 33.12], [2.34, 3.88, 32.99], [5.15, 8.04, 32.99], [5.15, 1.66, 32.86], [2.34, 1.94, 32.85], [2.34, 7.0, 31.57], [5.15, 4.92, 31.57], [0.94, 1.8, 31.57], [3.75, 1.81, 31.58], [3.61, 3.74, 31.59], [3.87, 8.18, 31.61], [1.07, 3.73, 31.56], [0.81, 8.18, 31.61], [2.35, 1.94, 30.26], [5.16, 1.65, 30.33], [5.15, 8.03, 30.24], [2.36, 3.87, 30.13], [2.3, 5.81, 30.04], [5.17, 6.12, 30.06], [5.17, 2.85, 28.81], [2.35, 0.84, 28.62], [3.71, 5.97, 28.79], [0.95, 5.97, 28.75], [0.78, 7.96, 28.8], [1.12, 3.99, 28.66], [3.8, 7.87, 28.86], [3.7, 4.09, 28.85], [5.13, 6.13, 27.56], [5.07, 8.15, 27.6], [4.63, 1.58, 27.46]], "relaxed_positions_A": [[3.83, 5.84, 6.72], [3.94, 1.86, 6.79], [3.04, 0.0, 7.25], [0.73, 3.95, 7.42], [5.56, 5.93, 7.84], [0.02, 2.03, 7.91], [4.98, 8.03, 8.1], [2.85, 4.31, 7.91], [1.87, 6.19, 8.68], [1.8, 1.15, 8.81], [4.52, 5.35, 9.6], [4.77, 1.95, 9.87], [5.58, 8.25, 10.42], [2.13, 3.85, 10.4], [2.78, 5.98, 10.72], [2.78, 1.85, 10.68], [3.44, 8.02, 11.0], [5.61, 4.11, 11.13], [0.9, 6.11, 11.72], [1.09, 1.2, 11.96], [3.9, 5.37, 12.49], [3.71, 1.94, 12.73], [2.82, 8.31, 13.36], [0.64, 3.87, 13.44], [5.62, 6.02, 13.71], [0.0, 1.86, 13.72], [4.98, 8.03, 13.99], [2.8, 4.15, 14.07], [1.91, 6.1, 14.7], [1.72, 1.2, 14.94], [4.52, 5.37, 15.47], [4.72, 1.94, 15.72], [5.61, 8.31, 16.35], [2.17, 3.87, 16.42], [2.81, 6.02, 16.7], [2.81, 1.86, 16.7], [3.45, 8.03, 16.98], [0.01, 4.15, 17.05], [0.9, 6.1, 17.68], [1.09, 1.2, 17.93], [3.9, 5.37, 18.46], [3.71, 1.94, 18.71], [2.82, 8.31, 19.34], [0.64, 3.87, 19.41], [5.62, 6.02, 19.69], [0.0, 1.86, 19.69], [4.98, 8.03, 19.96], [2.8, 4.15, 20.04], [1.91, 6.1, 20.67], [1.72, 1.2, 20.92], [4.52, 5.37, 21.44], [4.72, 1.94, 21.68], [5.55, 8.31, 22.32], [2.14, 3.89, 22.31], [2.77, 5.99, 22.71], [2.78, 1.91, 22.62], [3.41, 8.03, 22.95], [5.54, 4.18, 22.99], [0.87, 6.1, 23.65], [1.14, 1.22, 23.93], [3.9, 5.22, 24.33], [3.73, 1.94, 24.58], [2.71, 0.19, 25.25], [0.59, 3.96, 25.64], [5.44, 5.95, 25.52], [5.58, 1.94, 25.62], [5.13, 8.03, 25.8], [2.5, 3.89, 26.8], [2.31, 6.01, 27.46], [1.8, 1.52, 26.8], [0.42, 1.26, 47.07], [5.33, 8.02, 46.76], [5.2, 6.2, 46.89], [5.29, 2.76, 45.91], [2.15, 0.83, 45.83], [3.93, 5.74, 45.62], [0.86, 5.85, 45.49], [0.93, 7.71, 45.45], [1.02, 4.1, 45.61], [3.86, 8.07, 45.77], [3.75, 3.97, 45.69], [5.1, 6.12, 44.28], [2.44, 5.84, 44.57], [2.39, 3.8, 44.43], [5.13, 8.07, 44.19], [5.17, 1.65, 44.18], [2.33, 1.92, 44.22], [2.34, 6.98, 42.94], [5.15, 4.84, 42.83], [0.94, 1.82, 42.89], [3.74, 1.82, 42.91], [3.6, 3.72, 42.9], [3.85, 8.19, 42.87], [1.09, 3.74, 42.89], [0.8, 8.18, 42.84], [2.34, 1.94, 41.62], [5.14, 1.66, 41.62], [5.14, 8.04, 41.49], [2.34, 3.88, 41.48], [2.33, 5.82, 41.35], [5.15, 6.1, 41.35], [5.15, 2.84, 40.07], [2.33, 0.76, 40.07], [3.74, 5.96, 40.07], [0.93, 5.96, 40.07], [0.8, 7.9, 40.07], [1.06, 4.02, 40.07], [3.87, 7.9, 40.07], [3.61, 4.02, 40.07], [5.14, 6.1, 38.8], [2.34, 5.82, 38.8], [2.34, 3.88, 38.66], [5.15, 8.04, 38.66], [5.14, 1.66, 38.53], [2.34, 1.94, 38.53], [2.34, 7.0, 37.25], [5.14, 4.93, 37.25], [0.93, 1.8, 37.25], [3.74, 1.8, 37.25], [3.61, 3.74, 37.25], [3.87, 8.18, 37.25], [1.06, 3.74, 37.25], [0.8, 8.18, 37.25], [2.34, 1.94, 35.97], [5.14, 1.66, 35.97], [5.14, 8.04, 35.84], [2.34, 3.88, 35.84], [2.33, 5.82, 35.71], [5.15, 6.1, 35.71], [5.15, 2.84, 34.43], [2.33, 0.76, 34.43], [3.74, 5.96, 34.43], [0.93, 5.96, 34.43], [0.8, 7.9, 34.43], [1.06, 4.02, 34.43], [3.87, 7.9, 34.43], [3.61, 4.02, 34.43], [5.14, 6.1, 33.15], [2.34, 5.82, 33.15], [2.34, 3.88, 33.02], [5.15, 8.04, 33.02], [5.14, 1.66, 32.88], [2.34, 1.94, 32.88], [2.33, 6.99, 31.6], [5.15, 4.92, 31.6], [0.94, 1.8, 31.6], [3.74, 1.81, 31.6], [3.6, 3.74, 31.61], [3.87, 8.18, 31.63], [1.07, 3.73, 31.57], [0.81, 8.18, 31.63], [2.35, 1.94, 30.28], [5.15, 1.65, 30.35], [5.15, 8.03, 30.26], [2.36, 3.87, 30.15], [2.3, 5.81, 30.06], [5.16, 6.12, 30.07], [5.16, 2.85, 28.82], [2.35, 0.84, 28.63], [3.71, 5.97, 28.81], [0.95, 5.97, 28.76], [0.78, 7.96, 28.82], [1.12, 3.98, 28.67], [3.8, 7.87, 28.87], [3.7, 4.09, 28.87], [5.13, 6.13, 27.57], [5.07, 8.15, 27.61], [4.63, 1.59, 27.47]], "largest_force_eV_per_A": 0.073}, "notes_on_the_results": {"warnings": ["MgAl₂O₄'s bare levels, and so the dipole, are those of its partly filled plane, and may be far from a real surface's. So may the line-up, where the crystals hardly bond.", "The crystals have begun to react or mix, and the values include that. These atoms have lost at least half of their shortest bonds to their own crystal, and are bonded to the other: 1 O of BiInO₃ (from In to Al).", "The comparison with measurements had no search of the whole zone, and took every spin–orbit shift from r²SCAN, so it doesn't test how the edges of BiInO₃ are found here."]}, "run_times": ["structure search with the learned potential PET-MAD and D3 (168 atoms): 569 s on 16 vCPUs (AMD EPYC).", "r²SCAN+rVV10 potentials and edges of a bulk crystal in our DFT code, 2 runs (14 to 20 atoms): 4 to 10 s each on 16 vCPUs (AMD EPYC).", "HSE06 band edges of a bulk crystal in our DFT code (20 atoms): 13 s on 60 vCPUs (AMD EPYC).", "HSE06 band edges of a bulk crystal in our DFT code (14 atoms): 11 s on 16 vCPUs (Intel Xeon).", "r²SCAN+rVV10 relaxation of a slab in our DFT code, 3 runs (70 to 168 atoms): 50 to 362 s each on 16 vCPUs (AMD EPYC, Intel Xeon).", "r²SCAN+rVV10 single point of a slab in our DFT code, 3 runs (70 to 168 atoms): 40 to 441 s each on 16 vCPUs (AMD EPYC, Intel Xeon).", "HSE06 band edges of BiInO₃, at listed points and over the zone, in our DFT code (20 atoms): 39 s on 16 vCPUs (Intel Xeon).", "HSE06 band edges of BiInO₃ over the zone, without and with spin–orbit coupling, each started from r²SCAN, in our DFT code (20 atoms): 426 s on 16 vCPUs (Intel Xeon).", "HSE06 band edges of MgAl₂O₄, at listed points and over the zone, in our DFT code (14 atoms): 17 s on 16 vCPUs (AMD EPYC)."]}